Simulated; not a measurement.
{"formula": "TaPdSe5", "space_group": "Cmcm", "property": "orbital make-up of the electronic states", "method": {"name": "r²SCAN+rVV10, with Löwdin's projections of the states", "program": "our DFT code", "known_error": "In our tests on 61 crystals, our DFT code and VASP agreed within 0.05 eV on a centre and 1 point on a share nine times in ten, but another choice of orbitals often changes a share by 10 to 60% of itself, and typically moves a centre by 0.1 eV, or by 0.3 for an early metal's d and 0.7 for a metal's p."}, "notes": ["Our DFT code projects the states on free atoms' orbitals, made orthogonal by Löwdin's method, and our own script averages over energy, so counts and shares are approximate.", "A shell's centre is the mean energy of the middle 80% of its filled states, over all its element's atoms, and its marks are the means around their 10% and 90% points. Its count includes its share of the bonds, so a formally empty shell has one too.", "Energies are from the Fermi level, and states are counted down to −12 eV, or −17 for Ta 5d and Se 4p. A shell may have gaps between its marks, so its centre is a mean and needn't be a level. Weight in a distant band can pull a mark far out, and the centre too.", "Densities of states are of both spins, and are converged to about 5%, except beside narrow peaks and in dips. Those at the Fermi level are averaged over about 0.1 eV, so beside a steep edge they take in its tail.", "The rest of the states lies in shells that aren't named, such as most elements' outer s, or in no orbital, as between the atoms. Most metals' empty p shells aren't projected on, so their neighbours' counts and shares take in part of that weight.", "These states are calculated without spin–orbit coupling, which would split Se 4p and Ta 5d."], "values": {"filled_shells": {"Pd 4d": {"electrons_per_atom": 8.8, "centre_eV": -3.71, "lower_mark_eV": -5.5, "upper_mark_eV": -1.8}, "Ta 5d": {"electrons_per_atom": 3.8, "centre_eV": null, "lower_mark_eV": null, "upper_mark_eV": -1.3}, "Se 4p": {"electrons_per_atom": 4.3, "centre_eV": -3.13, "lower_mark_eV": -5.7, "upper_mark_eV": -0.9}}, "states_at_the_fermi_level_per_eV_per_atom": 0.21, "mean_states_per_eV_per_atom_in_ranges_from_the_fermi_level": {"−1.5 to 0 eV": 0.55, "−0.3 to 0 eV": 0.27, "0 to 0.3 eV": 0.19, "0 to 1.5 eV": 0.28}, "shares_at_the_fermi_level_percent": {"Se 4p": 81, "Pd 4d": 8, "Ta 5d": 5, "the rest": 5}, "states_at_the_fermi_level_per_eV_per_atom_of_its_element": {"Pd 4d": 0.12, "Ta 5d": 0.077, "Se 4p": 0.24}}, "structure": {"cell": {"a": 3.482, "b": 12.728, "c": 14.283}, "sites": [["Pd", "4a", 0, 0, 0], ["Ta", "4c", 0, 0.4939, 0.25], ["Se", "4c", 0, 0.8402, 0.25], ["Se", "8f", 0, 0.1021, 0.1493], ["Se", "8f", 0, 0.3915, 0.0826]], "relaxed_in": "r²SCAN+rVV10", "starting_structure": "a guess, made by putting other elements into a known structure and scaling its cell"}, "ground_state": {"method": "r²SCAN+rVV10", "program": "our DFT code", "energy_above_hull_meV_per_atom": 10, "magnetic_order": "none"}, "notes_on_the_results": {"notes": ["Part of Ta 5d lies far down, among the s bands, which pull its lower mark down to −10.0 eV, and can pull its centre too, which comes out at −3.45 eV, so neither is given as a value.", "Within 1.5 eV of the Fermi level the density of states, per eV and atom and averaged over about 0.1 eV, is highest (0.93) at the lower end of that range. Within 1.5 eV of the Fermi level it is lowest (0.18) at +0.20 eV."]}, "run_times": {"this_property": ["Our DFT code, r²SCAN+rVV10 single point with density of states (14 atoms, 363 k-points, 2,000-point k-mesh for the density of states): 81 s on 16 vCPUs (AMD EPYC)."]}}